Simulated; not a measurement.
{"series": "A film of polar (Pca2₁) HfO₂ (001), 8 cation planes thick, at the polar bulk's lattice, between NiSi₂(110) electrodes, polarised upwards, with one O moved from the film's outermost layer into the electrode", "what_changes": "the defect's depth, from the bottom", "about": "These values are gathered from the members' own records, and the series may have further members that aren't given here. A pair of members is compared in the methods that have both. The methods disagree on it if two put it in opposite orders, each by more than any stated margin, and it's otherwise too close to tell if one is within that margin. Signs are counted likewise. A percentage is null where the mean size is within the margin. Agreement between methods doesn't show that they're right.", "quantities": [{"quantity": "the energy to make the defect, in eV", "methods_and_checks": ["Each is a shorted, periodic stack at 0 K, relaxed in r²SCAN+rVV10 in VASP from one domain, with interfaces that the learned potential PET-MAD proposed. The other methods are single points on that structure. The electrodes are strained onto the film, by amounts and in cells that can differ between members. An alloy is one ordered arrangement. A stack with an electrode of pure Fe, Co or Ni has collinear spin, and any other has no spin, even if it's magnetic. A defect can trade electrons with the electrodes, and a charged one is then a sheet of charge, which can cost more than a dilute one would. Against measurements of which electrode takes more oxygen from Hf₀.₅Zr₀.₅O₂, three of four pairs are in the right order, which just misses our mark. TiN rightly comes before RuO₂, Mo and Pt, but W wrongly comes after Pt, by 0.3 eV (9%). Faces of nearly the same energy can have very different barriers, and the search can miss a lower one. Between HfO₂, Hf₀.₅Zr₀.₅O₂ and ZrO₂ on one electrode, beyond the usual shift between those films, 30% of the barriers differed by over 0.25 eV (14% of their mean), and the worst by 2.5 eV, which can reverse the change on switching. So such a difference may come from the face that was found, and not from the film or electrode."], "members": [{"member": "at the bottom face", "note": "There is one in 79 Å², and the emptied site is -1.8 Å above the bottom cation plane and the atom is -5.2 Å above the bottom cation plane.", "r²SCAN+rVV10": 2.71, "PBEsol": 2.52, "LDA": 2.52, "RPBE": 2.3}, {"member": "at the top face", "note": "There is one in 79 Å², and the emptied site is 18.0 Å above the bottom cation plane and the atom is 22.2 Å above the bottom cation plane. It has doubts on a distorted electrode and a change in the film itself.", "r²SCAN+rVV10": 3.33, "PBEsol": 3.03, "LDA": 2.94, "RPBE": 3.2}], "agreement": {"margin": 0.05, "all methods": {"on_each_member's_sign": {"agree": 2, "disagree": 0}, "on_each_pair's_order": {"agree": 1, "disagree": 0}}, "PBEsol against r²SCAN+rVV10": {"on_each_member's_sign": {"agree": 2, "disagree": 0}, "on_each_pair's_order": {"agree": 1, "disagree": 0}, "mean_difference": -0.245, "mean_absolute_difference_as_percent_of_the_mean_size": 8.1, "mean_absolute_difference_in_changes_between_members_as_percent_of_their_mean_size": 17.7}, "LDA against r²SCAN+rVV10": {"on_each_member's_sign": {"agree": 2, "disagree": 0}, "on_each_pair's_order": {"agree": 1, "disagree": 0}, "mean_difference": -0.29, "mean_absolute_difference_as_percent_of_the_mean_size": 9.6, "mean_absolute_difference_in_changes_between_members_as_percent_of_their_mean_size": 32.3}, "RPBE against r²SCAN+rVV10": {"on_each_member's_sign": {"agree": 2, "disagree": 0}, "on_each_pair's_order": {"agree": 1, "disagree": 0}, "mean_difference": -0.27, "mean_absolute_difference_as_percent_of_the_mean_size": 8.9, "mean_absolute_difference_in_changes_between_members_as_percent_of_their_mean_size": 45.2}}}]}